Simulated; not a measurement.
{"material": "F-43m YPtSb(110) on R-3m NaErS₂(10-14)", "family": "junctions of semiconductors and insulators", "design": {"substrate": "NaErS2", "film": "YPtSb", "fit": 1}, "method": "One abrupt interface between two stoichiometric slabs in vacuum, at 0 K, with the film strained to the substrate. Indices are on the axes of each space group's standard setting. Each crystal was relaxed beforehand in r²SCAN+rVV10 in VASP. The learned potential PET-MAD ranked its faces and endings, and with D3 chose the arrangement, and but for magnetic metals and some other magnets set the film's thinning and inner displacements and each slab's far face, which DFT holds as they are. r²SCAN+rVV10 in our DFT code (PAW, 480 eV, dipole correction) relaxed up to 6 Å on each side of the interface, and the same atoms of each slab alone, for up to three pairs of endings. The values are those of the pair with the highest work of separation less the cost of its two cuts, which is the potential's less what the bare slabs gain in DFT. Band edges are those of the unstrained bulk crystals in HSE06, plus any spin–orbit shift from r²SCAN in VASP, lined up by the atoms' potentials in each slab's middle, and followed to the interface along any field there.", "check_against_measurements": {"summary": "The valence offsets were compared with published measurements on 103 pairs, whatever face was measured, and the conduction offsets on 40, many of them derived from measured gaps. They were 0.91 and 0.93 eV off (root mean square). Half of the valence offsets were within 0.38 eV, but 19 missed by over 1 eV, and the worst by 3.9 eV. Sorted afterwards, those with a face that is said to be made neutral by a partly filled plane, or with a warning of a field, did no better than predicting no change, and those with a gap of over 6 eV were about 1.2 eV off. The work and the dipole are unchecked. About a fifth of the library was added after this comparison: most of its magnets, ordered alloys and semimetals, every crystal of over 24 atoms, and those with Pr, Nd or a noble gas.", "properties": {"valence offset": {"bar": "missed, with a mean error in a change of 0.92 eV, against a bar of 0.35 and 1.76 for predicting no change", "least_change_taken_as_resolved": "0.95 eV"}, "conduction offset": {"bar": "missed, with a mean error in a change of 0.70 eV, against a bar of 0.35 and 1.42 for predicting no change", "least_change_taken_as_resolved": "0.95 eV"}}}, "known_limit": "Where our DFT code holds a lanthanide's 4f shell in the core, it uses pslibrary's PAW files with an added f projector. That projector was set by agreement with VASP, so a repeat in VASP isn't wholly independent. Our DFT code often warns that a k-mesh, which is shifted off Γ, lacks the crystal's symmetry. For 107 bulk crystals with that warning, the HSE06 gaps were within 0.1 eV of VASP's. Its effect on the slabs is untested.", "warnings": ["The 4f electrons of Er are held in the core, as for a trivalent atom, by pslibrary's PAW files with an added f projector that was set by agreement with VASP.", "Nothing tests how far the two crystals would react in time, or whether this interface could be grown. Other faces, endings or oxygen contents can give very different values."], "substrate": {"formula": "NaErS2", "space_group": "R-3m", "lattice_lengths_A": [3.914, 3.914, 19.637], "face": "(10-14)", "cells_in_the_ending": 1, "outer_planes_before_relaxing": "NaErS₂, NaErS₂ at 2.9 Å", "on_the_relaxed_bare_face": "each element's outermost atom lies at a depth of 0.0 Å for S, 0.1 Å for Na and 0.3 Å for Er", "hse06_gap_eV": 3.14, "r2scan_rvv10_gap_without_spin_orbit_coupling_eV": 2.64, "spin_orbit_coupling_included": true, "bare_ionisation_energy_eV": 5.76, "bare_electron_affinity_eV": 2.62}, "film": {"formula": "YPtSb", "space_group": "F-43m", "lattice_lengths_A": [6.566, 6.566, 6.566], "face": "(110)", "cells_in_the_ending": 1, "outer_planes_before_relaxing": "YPtSb, YPtSb at 2.3 Å", "on_the_relaxed_bare_face": "each element's outermost atom lies at a depth of 0.0 Å for Sb, 0.1 Å for Y and 0.3 Å for Pt", "note": "The lattice lengths are the unstrained crystal's, and the bare levels the strained film's.", "hse06_gap_eV": 0.64, "r2scan_rvv10_gap_without_spin_orbit_coupling_eV": 0.53, "spin_orbit_coupling_included": true, "bare_ionisation_energy_eV": 3.67, "bare_electron_affinity_eV": 3.03}, "fit": "3 cells of YPtSb(110) on 3 of NaErS₂(10-14), with [1-1-2] along [20-2-1], in 93.4 Å² and 174 atoms; the film is strained by +3.2% and −1.1% in the plane and −0.7% along its normal", "values": {"valence_offset_eV": 2.67, "conduction_offset_eV": 0.17, "work_of_separation_J_per_m2": 0.9, "shortest_distance_across_A": 2.55, "interface_dipole_eV": 0.57, "alignment": "staggered (type II), with the lower conduction edge in NaErS₂ and the higher valence edge in YPtSb"}, "standard_errors": {}, "definitions": {"valence_offset_eV": "The film's valence edge less the substrate's.", "conduction_offset_eV": "The film's conduction edge less the substrate's.", "work_of_separation_J_per_m2": "The energy to part the interface into two relaxed slabs, with the film still strained.", "shortest_distance_across_A": "The shortest distance between an atom of the substrate and one of the film.", "interface_dipole_eV": "How far joining raises the film's levels against the substrate's, from where a common vacuum level puts them."}, "search": ["the learned potential PET-MAD, with D3's dispersion, relaxed 32 placings, and has a work of separation of 0.91 J/m² for this one", "NaErS₂ ends, before relaxing and in one cell of its face, in NaErS₂, NaErS₂ at 2.9 Å", "YPtSb ends, before relaxing and in one cell of its face, in YPtSb, YPtSb at 2.3 Å", "the potential has no spin, and was given Y in place of Er"], "other_endings": [], "bonding": "shortest distance across 2.55 Å (Pt–S, the film's atom first); contacts within 1.17 times their covalent radii and 0.7 Å of both atoms' shortest: Pt–S 1.1 per nm² at 2.55 Å, Y–S 3.2 per nm² at 2.71–3.01 Å, Sb–Na 1.1 per nm² at 3.02 Å, Sb–Er 2.1 per nm² at 3.03–3.11 Å, Pt–Er 2.1 per nm² at 3.09–3.30 Å, Pt–Na 1.1 per nm² at 3.29 Å, Y–Na 2.1 per nm² at 3.44–3.55 Å", "structure": {"cell_A": [[0.0, 7.954, 0.0], [-11.742, 0.0, 0.0], [0.0, 0.0, 53.76]], "symbols": "S Na Er S S Na Er S S Na Er S S Na Er S S Na Er S S Na Er S S Na Er S S Na Er S S Na Er S S Na Er S S Na Er S S Na Er S S Na Er S S Na Er S S Na Er S S Na Er S S Na Er S S Na Er S S Na Er S S Na Er S S Na Er S Y Pt Sb Y Pt Sb Y Pt Sb Y Pt Sb Y Pt Sb Y Pt Sb Y Pt Sb Y Pt Sb Y Pt Sb Y Pt Sb Y Pt Sb Y Pt Sb Y Pt Sb Y Pt Sb Y Pt Sb Y Pt Sb Y Pt Sb Y Pt Sb Y Pt Sb Y Pt Sb Y Pt Sb Y Pt Sb Y Pt Sb Y Pt Sb Y Pt Sb Y Pt Sb Y Pt Sb Y Pt Sb Y Pt Sb Y Pt Sb", "substrate_atoms": 84, "positions_from_the_learned_potential_A": [[-5.87, 6.4, 6.56], [-7.83, 4.33, 6.68], [-7.83, 0.22, 6.85], [-5.87, 2.15, 6.76], [-7.83, 0.38, 9.5], [-5.87, 6.24, 9.49], [-5.87, 2.31, 9.5], [-7.83, 4.18, 9.59], [-5.87, 2.35, 12.26], [-7.83, 0.25, 12.34], [-7.83, 4.23, 12.34], [-5.87, 6.1, 12.42], [-7.83, 4.28, 15.05], [-5.87, 2.18, 15.13], [-5.87, 6.15, 15.13], [-7.83, 0.07, 15.21], [-5.87, 6.21, 17.84], [-7.83, 4.1, 17.92], [-7.83, 0.13, 17.92], [-5.87, 2.0, 18.0], [-7.83, 0.18, 20.67], [-5.89, 6.05, 20.74], [-5.87, 2.08, 20.7], [-7.87, 3.95, 20.84], [-5.82, 2.11, 23.36], [-7.59, 0.03, 23.44], [-7.87, 3.93, 23.58], [-5.93, 5.78, 23.7], [-1.95, 6.4, 6.56], [-3.91, 4.33, 6.68], [-3.91, 0.22, 6.85], [-1.96, 2.15, 6.76], [-3.91, 0.38, 9.5], [-1.96, 6.24, 9.49], [-1.96, 2.31, 9.5], [-3.91, 4.18, 9.59], [-1.96, 2.35, 12.26], [-3.91, 0.25, 12.34], [-3.91, 4.23, 12.34], [-1.96, 6.1, 12.42], [-3.91, 4.28, 15.05], [-1.96, 2.18, 15.13], [-1.96, 6.15, 15.13], [-3.91, 0.07, 15.21], [-1.96, 6.21, 17.84], [-3.91, 4.1, 17.92], [-3.91, 0.13, 17.92], [-1.96, 2.0, 18.0], [-3.89, 0.18, 20.69], [-1.97, 6.04, 20.7], [-1.94, 2.09, 20.73], [-3.89, 3.99, 20.77], [-1.89, 2.16, 23.54], [-3.96, 7.95, 23.5], [-3.94, 3.98, 23.46], [-2.09, 5.84, 23.92], [-9.78, 6.4, 6.56], [-11.74, 4.33, 6.68], [-11.74, 0.22, 6.85], [-9.78, 2.15, 6.76], [-11.74, 0.38, 9.5], [-9.79, 6.24, 9.49], [-9.79, 2.31, 9.5], [-0.0, 4.18, 9.59], [-9.78, 2.35, 12.26], [-11.74, 0.25, 12.34], [-11.74, 4.23, 12.34], [-9.78, 6.1, 12.42], [-11.74, 4.28, 15.05], [-9.78, 2.18, 15.13], [-9.78, 6.15, 15.13], [-11.74, 0.07, 15.21], [-9.78, 6.21, 17.84], [-11.74, 4.1, 17.92], [-11.74, 0.13, 17.92], [-9.78, 2.0, 18.0], [-0.03, 0.16, 20.68], [-9.75, 6.07, 20.77], [-9.81, 2.06, 20.77], [-11.73, 4.01, 20.92], [-9.92, 2.02, 23.63], [-0.14, 7.9, 23.42], [-11.63, 4.2, 23.7], [-9.63, 6.08, 23.74], [-1.77, 6.65, 47.09], [-10.59, 6.68, 46.91], [-3.79, 4.02, 47.2], [-1.76, 2.69, 44.8], [-2.77, 5.36, 44.82], [-11.6, 5.32, 44.8], [-1.77, 6.65, 42.51], [-10.62, 6.65, 42.51], [-3.76, 4.0, 42.51], [-9.6, 0.02, 40.2], [-2.79, 5.33, 40.2], [-11.59, 5.33, 40.2], [-1.77, 6.65, 37.9], [-10.62, 6.65, 37.9], [-3.76, 4.0, 37.9], [-1.77, 2.67, 35.59], [-2.79, 5.33, 35.59], [-11.59, 5.33, 35.59], [-1.77, 6.65, 33.29], [-10.62, 6.65, 33.29], [-11.59, 1.35, 33.29], [-1.77, 2.67, 30.98], [-2.79, 5.33, 30.98], [-11.59, 5.33, 30.98], [-1.81, 6.62, 28.66], [-10.59, 6.66, 28.68], [-3.74, 4.0, 28.59], [-1.84, 2.45, 26.28], [-2.84, 5.14, 26.22], [-11.7, 5.17, 26.62], [-5.68, 1.35, 47.09], [-2.77, 1.38, 46.91], [-7.7, 6.67, 47.2], [-5.67, 5.35, 44.8], [-6.69, 0.06, 44.82], [-3.77, 0.02, 44.8], [-5.69, 1.35, 42.51], [-2.79, 1.35, 42.51], [-7.68, 6.65, 42.51], [-1.77, 2.67, 40.2], [-6.71, 0.02, 40.2], [-3.76, 0.03, 40.2], [-5.69, 1.35, 37.9], [-2.79, 1.35, 37.9], [-7.68, 6.65, 37.9], [-5.69, 5.32, 35.59], [-6.71, 0.02, 35.59], [-3.76, 0.03, 35.59], [-5.69, 1.35, 33.29], [-2.79, 1.35, 33.29], [-3.76, 4.0, 33.29], [-5.69, 5.32, 30.98], [-6.71, 0.02, 30.98], [-3.76, 0.03, 30.98], [-5.68, 1.4, 28.75], [-2.75, 1.36, 28.72], [-7.74, 6.61, 28.72], [-5.72, 5.44, 26.39], [-6.82, 0.09, 26.68], [-3.88, 0.02, 26.52], [-9.6, 4.0, 47.09], [-6.68, 4.03, 46.91], [-11.62, 1.37, 47.2], [-9.58, 0.04, 44.8], [-10.6, 2.71, 44.82], [-7.69, 2.67, 44.8], [-9.6, 4.0, 42.51], [-6.71, 4.0, 42.51], [-11.59, 1.35, 42.51], [-5.69, 5.32, 40.2], [-10.62, 2.67, 40.2], [-7.68, 2.68, 40.2], [-9.6, 4.0, 37.9], [-6.71, 4.0, 37.9], [-11.59, 1.35, 37.9], [-9.6, 0.02, 35.59], [-10.62, 2.67, 35.59], [-7.68, 2.68, 35.59], [-9.6, 4.0, 33.29], [-6.71, 4.0, 33.29], [-7.68, 6.65, 33.29], [-9.6, 0.02, 30.98], [-10.62, 2.67, 30.98], [-7.68, 2.68, 30.98], [-9.61, 3.94, 28.67], [-6.7, 4.04, 28.69], [-11.58, 1.29, 28.61], [-9.63, 7.74, 26.2], [-10.58, 2.56, 26.37], [-7.7, 2.68, 26.46]], "relaxed_positions_A": [[-5.87, 6.4, 6.56], [-7.83, 4.33, 6.68], [-7.83, 0.22, 6.85], [-5.87, 2.15, 6.76], [-7.83, 0.38, 9.5], [-5.87, 6.24, 9.49], [-5.87, 2.31, 9.5], [-7.83, 4.18, 9.59], [-5.87, 2.35, 12.26], [-7.83, 0.25, 12.34], [-7.83, 4.23, 12.34], [-5.87, 6.1, 12.42], [-7.83, 4.28, 15.05], [-5.87, 2.18, 15.13], [-5.87, 6.15, 15.13], [-7.83, 0.07, 15.21], [-5.87, 6.21, 17.84], [-7.83, 4.1, 17.92], [-7.83, 0.13, 17.92], [-5.87, 2.0, 18.0], [-7.83, 0.2, 20.62], [-5.89, 6.03, 20.73], [-5.87, 2.07, 20.69], [-7.87, 3.9, 20.83], [-5.82, 2.1, 23.31], [-7.61, 0.02, 23.39], [-7.88, 3.91, 23.54], [-5.93, 5.74, 23.64], [-1.95, 6.4, 6.56], [-3.91, 4.33, 6.68], [-3.91, 0.22, 6.85], [-1.96, 2.15, 6.76], [-3.91, 0.38, 9.5], [-1.96, 6.24, 9.49], [-1.96, 2.31, 9.5], [-3.91, 4.18, 9.59], [-1.96, 2.35, 12.26], [-3.91, 0.25, 12.34], [-3.91, 4.23, 12.34], [-1.96, 6.1, 12.42], [-3.91, 4.28, 15.05], [-1.96, 2.18, 15.13], [-1.96, 6.15, 15.13], [-3.91, 0.07, 15.21], [-1.96, 6.21, 17.84], [-3.91, 4.1, 17.92], [-3.91, 0.13, 17.92], [-1.96, 2.0, 18.0], [-3.89, 0.2, 20.63], [-1.98, 6.03, 20.73], [-1.94, 2.09, 20.71], [-3.89, 3.96, 20.77], [-1.89, 2.16, 23.47], [-3.95, 7.94, 23.45], [-3.94, 3.96, 23.44], [-2.1, 5.8, 23.78], [-9.78, 6.4, 6.56], [-11.74, 4.33, 6.68], [-11.74, 0.22, 6.85], [-9.78, 2.15, 6.76], [-11.74, 0.38, 9.5], [-9.79, 6.24, 9.49], [-9.79, 2.31, 9.5], [-0.0, 4.18, 9.59], [-9.78, 2.35, 12.26], [-11.74, 0.25, 12.34], [-11.74, 4.23, 12.34], [-9.78, 6.1, 12.42], [-11.74, 4.28, 15.05], [-9.78, 2.18, 15.13], [-9.78, 6.15, 15.13], [-11.74, 0.07, 15.21], [-9.78, 6.21, 17.84], [-11.74, 4.1, 17.92], [-11.74, 0.13, 17.92], [-9.78, 2.0, 18.0], [-0.03, 0.18, 20.64], [-9.76, 6.06, 20.77], [-9.82, 2.06, 20.76], [-11.72, 3.98, 20.89], [-9.91, 2.04, 23.56], [-0.17, 7.88, 23.42], [-11.65, 4.18, 23.67], [-9.63, 6.02, 23.67], [-1.75, 6.61, 47.02], [-10.57, 6.65, 46.84], [-3.77, 3.98, 47.13], [-1.73, 2.66, 44.73], [-2.75, 5.32, 44.75], [-11.58, 5.28, 44.73], [-1.75, 6.61, 42.44], [-10.6, 6.62, 42.44], [-3.74, 3.97, 42.44], [-9.58, -0.02, 40.13], [-2.77, 5.29, 40.13], [-11.57, 5.29, 40.13], [-1.75, 6.61, 37.83], [-10.6, 6.62, 37.83], [-3.74, 3.97, 37.83], [-1.75, 2.64, 35.52], [-2.77, 5.29, 35.52], [-11.57, 5.29, 35.52], [-1.75, 6.61, 33.22], [-10.6, 6.62, 33.22], [-11.57, 1.32, 33.22], [-1.75, 2.64, 30.91], [-2.77, 5.29, 30.91], [-11.57, 5.29, 30.91], [-1.8, 6.58, 28.58], [-10.56, 6.63, 28.65], [-3.73, 3.95, 28.51], [-1.85, 2.41, 26.22], [-2.85, 5.08, 26.11], [-11.7, 5.14, 26.54], [-5.66, 1.31, 47.02], [-2.74, 1.34, 46.84], [-7.68, 6.63, 47.13], [-5.65, 5.31, 44.73], [-6.67, 0.02, 44.75], [-3.75, -0.02, 44.73], [-5.67, 1.31, 42.44], [-2.77, 1.31, 42.44], [-7.66, 6.62, 42.44], [-1.75, 2.64, 40.13], [-6.69, -0.01, 40.13], [-3.74, -0.01, 40.13], [-5.67, 1.31, 37.83], [-2.77, 1.31, 37.83], [-7.66, 6.62, 37.83], [-5.67, 5.29, 35.52], [-6.69, -0.01, 35.52], [-3.74, -0.01, 35.52], [-5.67, 1.31, 33.22], [-2.77, 1.31, 33.22], [-3.74, 3.97, 33.22], [-5.67, 5.29, 30.91], [-6.69, -0.01, 30.91], [-3.74, -0.01, 30.91], [-5.67, 1.34, 28.65], [-2.74, 1.33, 28.68], [-7.73, 6.56, 28.64], [-5.7, 5.38, 26.32], [-6.84, 0.03, 26.59], [-3.83, -0.04, 26.47], [-9.57, 3.96, 47.02], [-6.66, 4.0, 46.84], [-11.59, 1.33, 47.13], [-9.56, 0.01, 44.73], [-10.58, 2.67, 44.75], [-7.67, 2.63, 44.73], [-9.58, 3.96, 42.44], [-6.69, 3.96, 42.44], [-11.57, 1.32, 42.44], [-5.67, 5.29, 40.13], [-10.6, 2.64, 40.13], [-7.66, 2.64, 40.13], [-9.58, 3.96, 37.83], [-6.69, 3.96, 37.83], [-11.57, 1.32, 37.83], [-9.58, -0.02, 35.52], [-10.6, 2.64, 35.52], [-7.66, 2.64, 35.52], [-9.58, 3.96, 33.22], [-6.69, 3.96, 33.22], [-7.66, 6.62, 33.22], [-9.58, -0.02, 30.91], [-10.6, 2.64, 30.91], [-7.66, 2.64, 30.91], [-9.6, 3.89, 28.59], [-6.67, 4.0, 28.66], [-11.57, 1.25, 28.54], [-9.65, 7.71, 26.15], [-10.62, 2.49, 26.31], [-7.69, 2.66, 26.38]], "largest_force_eV_per_A": 0.067}, "run_times": ["structure search with the learned potential PET-MAD and D3 (174 atoms): 167 s on 16 vCPUs (AMD EPYC).", "r²SCAN+rVV10 potentials and edges of a bulk crystal in our DFT code, 2 runs (3 to 4 atoms): 5 to 6 s each on 16 vCPUs (AMD EPYC).", "HSE06 band edges of a bulk crystal in our DFT code (4 atoms): 14 s on 16 vCPUs (AMD EPYC).", "HSE06 band edges of a bulk crystal in our DFT code (3 atoms): 9 s on 16 vCPUs (AMD EPYC).", "r²SCAN+rVV10 relaxation of a slab in our DFT code, 3 runs (84 to 174 atoms): 151 to 551 s each on 16 vCPUs (Intel Xeon).", "r²SCAN+rVV10 single point of a slab in our DFT code, 3 runs (84 to 174 atoms): 85 to 402 s each on 16 vCPUs (Intel Xeon)."]}